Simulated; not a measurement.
{"series": "Competing phases: rock-salt SrO with n times 1 Mg for Sr, with its cations in a quasi-random order, stress-free", "what_changes": "the share", "about": "These values are gathered from the members' own records, and the series may have further members that aren't given here. A pair of members is compared in the methods that have both. The methods disagree on it if two put it in opposite orders, each by more than any stated margin, and it's otherwise too close to tell if one is within that margin. Signs are counted likewise. A percentage is null where the mean size is within the margin. Agreement between methods doesn't show that they're right.", "quantities": [{"quantity": "its energy over the compounds into which it could split, in meV per formula unit", "methods_and_checks": ["DFT in VASP at 0 K, in small ordered cells, from structures that the learned potential PET-MAD proposed. Each functional has its own relaxations, but for HSE06, which is on the r²SCAN+rVV10 structures. For such cells it has no check against measurements. A doped cell is one arrangement in one shape of cell, either of which can decide the sign of a change."], "members": [{"member": "n = 1 in 16 formula units, Sr₁₅MgO₁₆", "r²SCAN+rVV10": 100.0, "PBEsol": 86.8, "LDA": 92.6, "HSE06": 96.0}, {"member": "n = 2 in 16 formula units, Sr₁₄Mg₂O₁₆", "r²SCAN+rVV10": 185.9, "PBEsol": 162.0, "LDA": 172.1, "HSE06": 178.3}, {"member": "n = 4 in 16 formula units, Sr₁₂Mg₄O₁₆", "note": "As the cell repeats, its added Mg atoms form endless rows of sites under 4 Å apart.", "r²SCAN+rVV10": 319.5, "PBEsol": 279.1, "LDA": 295.6, "HSE06": 303.8}], "agreement": {"margin": 1.5, "all methods": {"on_each_member's_sign": {"agree": 3, "disagree": 0}, "on_each_pair's_order": {"agree": 3, "disagree": 0}}, "PBEsol against r²SCAN+rVV10": {"on_each_member's_sign": {"agree": 3, "disagree": 0}, "on_each_pair's_order": {"agree": 3, "disagree": 0}, "mean_difference": -25.8, "mean_absolute_difference_as_percent_of_the_mean_size": 12.8, "mean_absolute_difference_in_changes_between_members_as_percent_of_their_mean_size": 12.4}, "LDA against r²SCAN+rVV10": {"on_each_member's_sign": {"agree": 3, "disagree": 0}, "on_each_pair's_order": {"agree": 3, "disagree": 0}, "mean_difference": -15.0, "mean_absolute_difference_as_percent_of_the_mean_size": 7.4, "mean_absolute_difference_in_changes_between_members_as_percent_of_their_mean_size": 7.5}, "HSE06 against r²SCAN+rVV10": {"on_each_member's_sign": {"agree": 3, "disagree": 0}, "on_each_pair's_order": {"agree": 3, "disagree": 0}, "mean_difference": -9.1, "mean_absolute_difference_as_percent_of_the_mean_size": 4.5, "mean_absolute_difference_in_changes_between_members_as_percent_of_their_mean_size": 5.3}}}]}